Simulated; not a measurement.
{"material": "R-3m GeSb₂Te₄(0001) on Fm-3m PbS(111)", "family": "junctions of semiconductors and insulators", "design": {"substrate": "PbS", "film": "GeSb2Te4", "fit": 1}, "method": "One abrupt interface between two stoichiometric slabs in vacuum, at 0 K, with the film strained to the substrate. Indices are on the axes of each space group's standard setting. Each crystal was relaxed beforehand in r²SCAN+rVV10 in VASP. The learned potential PET-MAD ranked its faces and endings, and with D3 chose the arrangement, and but for magnetic metals and some other magnets set the film's thinning and inner displacements and each slab's far face, which DFT holds as they are. r²SCAN+rVV10 in our DFT code (PAW, 480 eV, dipole correction) relaxed up to 6 Å on each side of the interface, and the same atoms of each slab alone, for up to three pairs of endings. The values are those of the pair with the highest work of separation less the cost of its two cuts, which is the potential's less what the bare slabs gain in DFT. Band edges are those of the unstrained bulk crystals in HSE06, plus any spin–orbit shift, lined up by the atoms' potentials in each slab's middle, and followed to the interface along any field there. The spin–orbit shifts of PbS and GeSb₂Te₄ are HSE06's own, on that build. They're how far the whole zone's edges move, against the mean potential, when the coupling is turned on.", "check_against_measurements": {"summary": "The valence offsets were compared with published measurements on 103 pairs, whatever face was measured, and the conduction offsets on 40, many of them derived from measured gaps. They were 0.91 and 0.93 eV off (root mean square). Half of the valence offsets were within 0.38 eV, but 19 missed by over 1 eV, and the worst by 3.9 eV. Sorted afterwards, those with a face that is said to be made neutral by a partly filled plane, or with a warning of a field, did no better than predicting no change, and those with a gap of over 6 eV were about 1.2 eV off. The work and the dipole are unchecked. About a fifth of the library was added after this comparison: most of its magnets, ordered alloys and semimetals, every crystal of over 24 atoms, and those with Pr, Nd or a noble gas.", "properties": {"valence offset": {"bar": "missed, with a mean error in a change of 0.92 eV, against a bar of 0.35 and 1.76 for predicting no change", "least_change_taken_as_resolved": "0.95 eV"}, "conduction offset": {"bar": "missed, with a mean error in a change of 0.70 eV, against a bar of 0.35 and 1.42 for predicting no change", "least_change_taken_as_resolved": "0.95 eV"}}}, "known_limit": "Our DFT code often warns that a k-mesh, which is shifted off Γ, lacks the crystal's symmetry. For 107 bulk crystals with that warning, the HSE06 gaps were within 0.1 eV of VASP's. Its effect on the slabs is untested.", "warnings": ["GeSb₂Te₄ is a small ordered cell, which stands for a crystal whose mixed atoms are usually disordered. Its gap and band edges may differ from a random one's by a few tenths of an eV.", "Nothing tests how far the two crystals would react in time, or whether this interface could be grown. Other faces, endings or oxygen contents can give very different values."], "caution": "Some of these results are doubtful; see the notes after them.", "substrate": {"formula": "PbS", "space_group": "Fm-3m", "lattice_lengths_A": [5.944, 5.944, 5.944], "face": "(111)", "cells_in_the_ending": 2, "outer_planes_before_relaxing": "Pb, S₂ at 1.7 Å", "on_the_relaxed_bare_face": "each element's outermost atom lies at a depth of 0.0 Å for Pb and 1.3 Å for S", "hse06_gap_eV": 0.3, "r2scan_rvv10_gap_without_spin_orbit_coupling_eV": 0.59, "spin_orbit_coupling_included": true, "bare_ionisation_energy_eV": 4.01, "bare_electron_affinity_eV": 3.71}, "film": {"formula": "GeSb2Te4", "space_group": "R-3m", "lattice_lengths_A": [4.26, 4.26, 41.25], "face": "(0001)", "cells_in_the_ending": 1, "outer_planes_before_relaxing": "Te, Sb at 1.7 Å", "on_the_relaxed_bare_face": "each element's outermost atom lies at a depth of 0.0 Å for Te, 1.7 Å for Sb and 5.4 Å for Ge", "note": "The lattice lengths are the unstrained crystal's, and the bare levels the strained film's.", "hse06_gap_eV": 0.12, "r2scan_rvv10_gap_without_spin_orbit_coupling_eV": 0.31, "spin_orbit_coupling_included": true, "bare_ionisation_energy_eV": 4.55, "bare_electron_affinity_eV": 4.42}, "fit": "2 cells of GeSb₂Te₄(0001) on 2 of PbS(111), with [1-210] along [10-1], in 30.6 Å² and 56 atoms; the film is strained by −1.3% and −1.3% in the plane and +1.5% along its normal", "values": {"valence_offset_eV": null, "conduction_offset_eV": null, "work_of_separation_J_per_m2": 0.32, "shortest_distance_across_A": 3.5, "interface_dipole_eV": null, "alignment": null}, "standard_errors": {"valence_offset_eV": null, "conduction_offset_eV": null, "interface_dipole_eV": null}, "definitions": {"valence_offset_eV": "The film's valence edge less the substrate's.", "conduction_offset_eV": "The film's conduction edge less the substrate's.", "work_of_separation_J_per_m2": "The energy to part the interface into two relaxed slabs, with the film still strained.", "shortest_distance_across_A": "The shortest distance between an atom of the substrate and one of the film.", "interface_dipole_eV": "How far joining raises the film's levels against the substrate's, from where a common vacuum level puts them.", "standard_errors": "Rough allowances for tied endings, a field in a slab, charge in r²SCAN's bands or a semimetal's gap on the k-mesh. They aren't statistical, and leave out the method's own error."}, "search": ["the learned potential PET-MAD, with D3's dispersion, relaxed 32 placings, and has a work of separation of 0.36 J/m² for this one", "PbS(111) is made neutral by a partly filled outer plane, and ends, before relaxing and in 2 cells of its face, in Pb, S₂ at 1.7 Å", "GeSb₂Te₄ ends, before relaxing and in one cell of its face, in Te, Sb at 1.7 Å"], "other_endings": [], "bonding": "shortest distance across 3.50 Å (Te–Pb, the film's atom first); contacts within 1.17 times their covalent radii and 0.7 Å of both atoms' shortest: none", "structure": {"cell_A": [[4.203, 0.0, 0.0], [0.0, 7.28, 0.0], [0.0, 0.0, 64.0]], "symbols": "Pb S S Pb Pb S S Pb Pb S S Pb Pb S S Pb Pb S S Pb Pb S S Pb Pb S S Pb Te Sb Te Ge Te Sb Te Te Sb Te Ge Te Sb Te Te Sb Te Ge Te Sb Te Te Sb Te Ge Te Sb Te", "substrate_atoms": 28, "positions_from_the_learned_potential_A": [[2.11, 6.24, 6.61], [0.0, 5.03, 7.92], [2.1, 1.09, 8.12], [4.2, 0.05, 9.76], [2.11, 3.64, 9.76], [2.1, 5.99, 11.53], [0.0, 2.51, 11.43], [2.1, 1.21, 13.21], [0.0, 4.85, 13.21], [0.0, 0.0, 14.93], [2.1, 3.64, 14.93], [0.0, 2.43, 16.64], [2.1, 6.07, 16.64], [2.1, 1.21, 18.36], [0.0, 4.85, 18.36], [2.1, 3.64, 20.07], [0.0, 0.0, 20.07], [0.0, 2.43, 21.79], [2.1, 6.07, 21.79], [0.0, 4.85, 23.51], [2.1, 1.21, 23.51], [2.1, 3.7, 25.14], [4.2, 7.21, 25.22], [2.1, 6.09, 26.97], [4.2, 2.37, 26.96], [4.2, 4.74, 28.68], [2.1, 1.28, 28.55], [2.1, 3.5, 30.04], [4.2, 4.82, 57.39], [2.09, 6.04, 55.67], [4.2, 7.25, 53.64], [4.19, 4.82, 51.96], [2.09, 6.04, 50.25], [2.09, 3.61, 48.21], [4.2, 4.82, 46.49], [2.1, 6.04, 43.48], [4.19, 7.25, 41.75], [4.2, 4.82, 39.72], [2.09, 6.04, 38.01], [2.1, 3.61, 36.32], [4.2, 4.84, 34.25], [2.1, 6.08, 32.54], [2.1, 1.18, 57.39], [4.2, 2.4, 55.67], [2.09, 3.61, 53.64], [2.09, 1.18, 51.96], [4.2, 2.4, 50.25], [4.19, 7.25, 48.21], [2.09, 1.18, 46.49], [4.2, 2.4, 43.48], [2.09, 3.61, 41.75], [2.09, 1.18, 39.72], [4.19, 2.4, 38.01], [4.2, 7.25, 36.3], [2.1, 1.17, 34.35], [4.2, 2.37, 32.59]], "relaxed_positions_A": [[2.11, 6.24, 6.61], [0.0, 5.03, 7.92], [2.1, 1.09, 8.12], [4.2, 0.05, 9.76], [2.11, 3.64, 9.76], [2.1, 5.99, 11.53], [0.0, 2.51, 11.43], [2.1, 1.21, 13.21], [0.0, 4.85, 13.21], [0.0, 0.0, 14.93], [2.1, 3.64, 14.93], [0.0, 2.43, 16.64], [2.1, 6.07, 16.64], [2.1, 1.21, 18.36], [0.0, 4.85, 18.36], [2.1, 3.64, 20.07], [0.0, 0.0, 20.07], [0.0, 2.43, 21.79], [2.1, 6.07, 21.79], [0.0, 4.85, 23.51], [2.1, 1.21, 23.51], [2.1, 3.7, 25.19], [4.2, 7.22, 25.25], [2.1, 6.07, 26.92], [4.2, 2.35, 26.97], [4.2, 4.77, 28.71], [2.1, 1.27, 28.6], [2.1, 3.52, 30.0], [4.2, 4.84, 57.36], [2.1, 6.05, 55.64], [4.2, 7.27, 53.6], [4.2, 4.84, 51.93], [2.1, 6.05, 50.22], [2.1, 3.62, 48.18], [4.2, 4.84, 46.45], [2.1, 6.05, 43.44], [4.2, 7.27, 41.72], [4.2, 4.84, 39.69], [2.1, 6.05, 37.98], [2.1, 3.63, 36.26], [4.2, 4.83, 34.19], [2.1, 6.08, 32.48], [2.1, 1.2, 57.36], [4.2, 2.41, 55.64], [2.1, 3.63, 53.6], [2.1, 1.2, 51.93], [4.2, 2.41, 50.22], [4.2, 7.26, 48.18], [2.1, 1.2, 46.45], [4.2, 2.41, 43.44], [2.1, 3.62, 41.72], [2.1, 1.2, 39.69], [4.2, 2.41, 37.98], [4.2, 7.24, 36.28], [2.1, 1.17, 34.31], [4.2, 2.35, 32.54]], "largest_force_eV_per_A": 0.034}, "notes_on_the_results": {"warnings": ["PbS's bare levels, and so the dipole, are those of its partly filled plane, and may be far from a real surface's. So may the line-up, where the crystals hardly bond.", "Spin–orbit coupling may close or invert PbS's gap, so its edges may be out by a few tenths of an eV.", "Spin–orbit coupling may close or invert GeSb₂Te₄'s gap, so its edges may be out by a few tenths of an eV.", "The comparison with measurements had no search of the whole zone, and took every spin–orbit shift from r²SCAN, so it doesn't test how the edges of PbS and GeSb₂Te₄ are found here."], "why_null": "Values of valence_offset_eV, conduction_offset_eV, interface_dipole_eV and alignment that aren't known to be sound are left out."}, "run_times": ["structure search with the learned potential PET-MAD and D3 (56 atoms): 182 s on 16 vCPUs (AMD EPYC).", "r²SCAN+rVV10 potentials and edges of a bulk crystal in our DFT code, 2 runs (2 to 7 atoms): 5 to 18 s each on 16 vCPUs (AMD EPYC, Intel Xeon).", "HSE06 band edges of a bulk crystal in our DFT code, 2 runs (2 to 7 atoms): 8 to 31 s each on 16 vCPUs (AMD EPYC).", "r²SCAN+rVV10 relaxation of a slab in our DFT code, 3 runs (28 to 56 atoms): 40 to 127 s each on 16 vCPUs (AMD EPYC).", "r²SCAN+rVV10 single point of a slab in our DFT code, 3 runs (28 to 56 atoms): 23 to 115 s each on 16 vCPUs (AMD EPYC, Intel Xeon).", "HSE06 band edges of PbS, at listed points and over the zone, in our DFT code (2 atoms): 9 s on 16 vCPUs (AMD EPYC).", "HSE06 band edges of PbS over the zone, without and with spin–orbit coupling, each started from r²SCAN, in our DFT code (2 atoms): 54 s on 16 vCPUs (Intel Xeon).", "HSE06 band edges of GeSb₂Te₄, at listed points and over the zone, in our DFT code (7 atoms): 35 s on 16 vCPUs (Intel Xeon).", "HSE06 band edges of GeSb₂Te₄ over the zone, without and with spin–orbit coupling, each started from r²SCAN, in our DFT code (7 atoms): 131 s on 16 vCPUs (Intel Xeon)."]}